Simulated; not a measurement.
{"property": "nucleation of a metal on a surface: a small cluster, flat against heaped", "metal": "Al", "atoms": 2, "substrate": "bare WC(0001), ending in W", "series": ["Al clusters on bare WC(0001), ending in W, by the number of atoms", "Clusters of 2 atoms on bare WC(0001), ending in W, by the metal", "Clusters of 2 Al atoms, by the substrate"], "slab": "The slab was cut from the bulk crystal, with 7 atomic layers, and W outermost on both sides. The lowest 3 are held at the bulk's places. Its cell has 84 atoms.", "method": "Plane-wave PAW DFT, with a dipole correction, a 3×3 k-mesh and 0.15 eV of Gaussian smearing, from which the energies are extrapolated to none. r²SCAN+rVV10 (cutoff 450 eV) chose the structures. RPBE (420 eV) and PBEsol (420 eV) relaxed those again wherever they give a value, with no wider search. All are on r²SCAN+rVV10's lattice. In the DFT code each final energy had a search for lower electronic states with collinear spins, which doesn't try every magnetic order. There is no spin–orbit, zero-point or thermal term, and no vibrations were calculated. The free atom is in each method's lowest state, which needn't be the real atom's.", "search": "The learned potentials PET-MAD-S v1.6.0 and PET-OMat-S v1.0.0 (with D3) and a third one relaxed 350 random, grown and altered starts, and any that split or came within 4.3 Å of its periodic image was dropped. r²SCAN+rVV10 at 450 eV on a 2×2 k-mesh shifted off Γ began to relax 8 of their low structures, and went on with 5, of which 2 had the full settings. A potential also chose some of the relaxations' steps, but every structure here ends on DFT's own forces (at most 0.06 eV/Å, or 0.08 in the other relaxed methods). PBEsol's values for the lone adatom are from another structure, which another search had chosen, and which is 0.10 eV lower in that method. RPBE's values for the lone adatom are from another structure, which another search had chosen, and which is 0.11 eV lower in that method. The lone adatom was relaxed from a structure that another search had found.", "definitions": "A cluster is heaped if an atom sits on top of others, or stands over 1.2 Å above one and clearly further from the slab, so an upright one counts. Any other is called flat, and can be tilted, puckered or even three-dimensional. Either may be a saddle. One under which a bond of the slab has parted counts apart, as reacted. Reactions, alloying and defects weren't searched for. But for their difference, the energies are of the lower of flat and heaped, and a positive binding is a gain.", "known_errors": "This method missed our own marks against measurements. In r²SCAN+rVV10, dimers' binding on metals had a median error of 47% (0.09 eV; always guessing the measured median gives 34%), too strong in 6 of 14, with the right sign in 10 of 11 changes over 0.1 eV. Lone atoms' binding, nearly all on metals, had a median error of 26% (0.53 eV; always guessing the measured median gives 15%), too strong in 21 of 26, with the right sign in 48 of 62 changes over 0.1 eV. Whether the flat cluster of six is the lower gave the observed wetting in 50 of 59 pairs, and wrongly said 'wets' in 9 and 'does not wet' in 0, while guessing that metals alone are wetted gets 50. No nitride, silica or passivated face was among these. A search of twice the effort from another seed, on 25 random pairs of this sort, ended over 0.1 eV lower for 8 of 129 structures and as much higher for 1 (by at most 1.2 eV, or 11% of that one's binding against free atoms). It found 6 forms that the first hadn't, and missed 3. With a denser mesh (and a metal one layer thicker) or a wider sheet, the binding per atom of 12 clusters of four against free atoms moved by at most 0.09 eV (2%). Heaped less flat moved by at most 0.11 eV (10% of its mean size), but for one case whose new search missed the lowest heap, by 2.0 eV.", "energies_eV": {"binding per atom, against lone adatoms": {"r²SCAN+rVV10": 0.44, "RPBE": 0.43, "PBEsol": 0.47}, "binding of the last atom, against a lone adatom": {"r²SCAN+rVV10": 0.88, "RPBE": 0.86, "PBEsol": 0.95}, "energy per atom over the bulk metal": {"r²SCAN+rVV10": -0.16, "RPBE": -0.05, "PBEsol": -0.1}, "binding per atom, against free atoms": {"r²SCAN+rVV10": 3.9, "RPBE": 3.21, "PBEsol": 3.91}}, "agreement_on_the_sign": {"binding per atom, against lone adatoms": "all 3 methods agree"}, "forms_not_found": {"heaped": "Of the heaped structures that r²SCAN+rVV10 followed, 1 became flat."}, "structures_in_r²SCAN+rVV10": {"surface_cell_ang": [[10.07, 0.0], [-5.04, 8.72]], "flat": {"shape": "a line", "raised_atoms": 0, "distances_between_neighbours_ang": [2.64], "each_atom's_nearest_in_the_slab_ang": ["W 2.60, W 2.65", "W 2.60, W 2.63"], "heights_over_the_clean_slab's_highest_atom_but_H_ang": [2.16, 2.15], "largest_move_of_a_slab_atom_but_H_ang": 0.06, "atoms'_Hirshfeld_moments_muB": [0.3, 0.3], "moment_of_the_cell_muB": 1.3, "work_function_eV": 4.64, "binding_within_the_cluster_lifted_off_and_frozen_eV": 1.63, "binding_of_that_frozen_cluster_to_the_slab_eV": 6.17, "distance_to_its_periodic_image_ang": 7.4, "atoms_from_its_middle_ang": ["Al -1.32 0.01 0.00", "Al 1.32 -0.01 0.00"], "nearest_slab_atoms_ang": ["W 2.57 0.77 -2.14", "W -2.57 0.77 -2.14", "W 0.00 -0.77 -2.15", "W 2.53 -2.18 -2.14", "W -2.53 -2.16 -2.15", "W 0.01 2.21 -2.13"]}}, "lone_adatom": {"binding_against_the_free_atom_eV": {"r²SCAN+rVV10": 3.46, "RPBE": 2.78, "PBEsol": 3.44}, "in_r²SCAN+rVV10": {"each_atom's_nearest_in_the_slab_ang": ["W 2.60, W 2.60"], "heights_over_the_clean_slab's_highest_atom_but_H_ang": [2.1], "largest_move_of_a_slab_atom_but_H_ang": 0.07, "bader_charge_e": 0.61, "atoms'_Hirshfeld_moments_muB": [0.8], "moment_of_the_cell_muB": 2.0, "work_function_eV": 4.75}}, "free_atom's_unpaired_electrons": {"r²SCAN+rVV10": 1.0, "RPBE": 1.0, "PBEsol": 1.0}, "bulk_metal_cohesive_energy_eV": {"r²SCAN+rVV10": 3.74, "RPBE": 3.16, "PBEsol": 3.81}, "clean_slab_in_r²SCAN+rVV10": {"work_function_eV": 5.18}, "run_times": ["relaxations with a learned potential, and not DFT, 5 runs (85 to 86 atoms): 1 to 9 s each on one shared H100.", "search for a cluster's structures on the learned potential PET-MAD-S v1.6.0, 2 runs (85 to 86 atoms): 201 to 365 s each on 8 vCPUs (AMD EPYC, Intel Xeon).", "search for a cluster's structures on the learned potential PET-OMat-S v1.0.0, 2 runs (85 to 86 atoms): 136 to 201 s each on 8 vCPUs (AMD EPYC, Intel Xeon).", "r²SCAN+rVV10 points of a first look at a cluster, in the DFT code, 5 runs (85 to 86 atoms): 61 to 213 s each on 8 vCPUs (AMD EPYC 9755, Intel Xeon).", "r²SCAN+rVV10 points of a first look at a cluster (first steps chosen on PET-MAD-S v1.6.0, corrected to them), in the DFT code, 4 runs (85 to 86 atoms): 72 to 144 s each on 8 vCPUs (AMD EPYC, AMD EPYC 9755, Intel Xeon).", "r²SCAN+rVV10 points of a first look at a cluster (first steps chosen on PET-OMat-S v1.0.0, corrected to them), in the DFT code, 4 runs (85 to 86 atoms): 59 to 98 s each on 8 vCPUs (AMD EPYC, AMD EPYC 9755, Intel Xeon).", "r²SCAN+rVV10 points that relax a cluster (first steps chosen on PET-OMat-S v1.0.0, corrected to them), in the DFT code, 2 runs (86 atoms): 132 to 295 s each on 8 vCPUs (AMD EPYC 9755, Intel Xeon).", "r²SCAN+rVV10 points that relax a cluster, in the DFT code (86 atoms): 174 s on 8 vCPUs (Intel Xeon).", "r²SCAN+rVV10 points that relax a cluster, with the search for lower states, in the DFT code (86 atoms): 1,957 s on 16 vCPUs (AMD EPYC).", "r²SCAN+rVV10 points that relax a cluster, with the search for lower states (first steps chosen on PET-OMat-S v1.0.0, corrected to them), in the DFT code (86 atoms): 4,791 s on 16 vCPUs (Intel Xeon).", "RPBE points that relax a cluster, with the search for lower states, in the DFT code (86 atoms): 310 s on 16 vCPUs (AMD EPYC).", "PBEsol points that relax a cluster, with the search for lower states, in the DFT code (86 atoms): 499 s on 16 vCPUs (Intel Xeon).", "r²SCAN+rVV10 single points of a cluster lifted off its slab, with the search for lower states, in the DFT code (2 atoms): 109 s on 8 vCPUs (AMD EPYC).", "r²SCAN+rVV10 relaxation of a clean slab (84 atoms): 321 s on 16 vCPUs (AMD EPYC).", "test of whether clusters break a slab's bonds, on the learned potential PET-MAD-S v1.6.0 (88 atoms): 76 s on 4 vCPUs (Intel Xeon).", "test of whether clusters break a slab's bonds, on the learned potential PET-OMat-S v1.0.0 (88 atoms): 98 s on 4 vCPUs (AMD EPYC).", "drawing of a cluster's random starts, 14 runs (85 to 90 atoms): 2 to 6 s each on 4 vCPUs (Intel Xeon).", "r²SCAN+rVV10 points that relax a cluster, with the search for lower states (first steps chosen on PET-MAD-S v1.6.0, corrected to them), in the DFT code, 2 runs (85 atoms): 693 to 1,240 s each on 16 vCPUs (AMD EPYC, Intel Xeon 6975P-C).", "RPBE relaxation of a clean slab, 2 runs (84 atoms): 19 to 276 s each on 16 vCPUs (AMD EPYC).", "RPBE points that relax a cluster, with the search for lower states (first steps chosen on PET-MAD-S v1.6.0, corrected to them), in the DFT code (85 atoms): 574 s on 16 vCPUs (Intel Xeon).", "PBEsol relaxation of a clean slab, 2 runs (84 atoms): 14 to 209 s each on 16 vCPUs (AMD EPYC).", "PBEsol points that relax a cluster, with the search for lower states (first steps chosen on PET-MAD-S v1.6.0, corrected to them), in the DFT code (85 atoms): 473 s on 16 vCPUs (Intel Xeon).", "r²SCAN+rVV10 points that relax a cluster, with the search for lower states, in the DFT code (85 atoms): 25 s on one H100.", "RPBE points that relax a cluster, with the search for lower states, in the DFT code (85 atoms): 36 s on one H100.", "PBEsol points that relax a cluster, with the search for lower states, in the DFT code (85 atoms): 35 s on one H100.", "r²SCAN+rVV10 single point of a clean slab, with the search for lower states, in the DFT code (84 atoms): 375 s on 16 vCPUs (AMD EPYC).", "r²SCAN+rVV10 states of a free atom in the DFT code (1 atoms): 222 s on 8 vCPUs (AMD EPYC).", "r²SCAN+rVV10 relaxation of a bulk metal in the DFT code (1 atoms): 7 s on 8 vCPUs (AMD EPYC).", "RPBE single point of a clean slab, with the search for lower states, in the DFT code (84 atoms): 190 s on 16 vCPUs (AMD EPYC).", "RPBE states of a free atom in the DFT code (1 atoms): 41 s on 8 vCPUs (AMD EPYC).", "RPBE relaxation of a bulk metal in the DFT code (1 atoms): 6 s on 8 vCPUs (AMD EPYC).", "PBEsol single point of a clean slab, with the search for lower states, in the DFT code (84 atoms): 194 s on 16 vCPUs (AMD EPYC).", "PBEsol states of a free atom in the DFT code (1 atoms): 65 s on 8 vCPUs (AMD EPYC).", "PBEsol relaxation of a bulk metal in the DFT code (1 atoms): 5 s on 8 vCPUs (AMD EPYC)."]}